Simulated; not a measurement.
{"film": "amorphous InGaZnO₄ of low density (4.75 g/cm³)", "defect": "an oxygen vacancy", "series": "Oxygen vacancies in amorphous InGaZnO₄ of low density (4.75 g/cm³), from site to site", "method": "Plane-wave PAW DFT in our DFT code, at the one k-point (¼, ¼, ¼) and at the film's own fixed lattice. r²SCAN found the structures, with the middle of a smooth cutoff at 330 eV in the searches and then at 540 eV. HSE06, DD-PBE0 and HISS are single points at those structures, at 510 eV. DD-PBE0 has 1/ε∞ = 0.337 of exact exchange, by the film's calculated ε∞, and HISS is a double range-separated hybrid. An even number of electrons was relaxed without spin, and then tested for a lower magnetic state in r²SCAN, but in the hybrids only at saddles with a narrow gap. \"HSE06, relaxed\" is no single point, but has each structure converged again in HSE06. At each charge DFT relaxed starting structures about the site, and for a full shell that stayed there a learned potential proposed more. The lowest form at the site was taken, which needn't be the lowest in the cell. Where hops were searched, it then settled, step by step, into any lower minimum that it reaches with its electrons kept, either over less than 0.2 eV or, if that minimum is no hop away, by a way no higher than its lowest hop. Values are for the settled form unless they say otherwise. A vacancy lies at that O site of the perfect film which is left over when all O are matched to those by the least movement, so it can move while trapped electrons stay on some of the same metals. An ionised one often settles at another site, and its main level then includes that move. Annealing, which wasn't done, would let an ionised one find lower sites and the glass close up further about it, and so raise its levels. A hop moves an O or H by over 1.5 Å to another site, or changes what an H is bonded to. It keeps any trapped electrons at every minimum and saddle on its way, and in r²SCAN has a barrier back of at least 0.15 eV. Its barrier is r²SCAN's highest saddle over the start, with no zero-point energy or correction for images. Where it has several, those within 0.1 eV of that one were tested too, and some lower ones, as where its prefactor is large. Its rate adds the waiting time over any of them that lengthens the wait by a quarter or more in some method. An untested one may still be the slowest. A rate is along that one way, and counts no time in any minimum but the start. A hop's end may fall further. A single hop may be undone, so these aren't the activation energies of diffusion. Climbing-image nudged elastic bands (NEBs) ran towards the likeliest neighbouring minima. A saddle was sought at each hump, and any that converged was relaxed down both sides, until saddles, or NEBs with no hump, joined the two ends, or a few rounds had run. The lowest hops found are given, with each sort of end in turn. Rates are from harmonic transition-state theory with quantum modes and no thermal expansion, times Skodje and Truhlar's tunnelling factor for a parabolic barrier. A prefactor is one saddle's rate divided by exp(−barrier/kT), so it includes the zero-point energy, which the barrier leaves out. Every method's rate has r²SCAN's prefactor, in which any other mode within 15 cm⁻¹ of zero counts as 15. The modes are the whole cell's, at the lower cutoff. Structures and charges are r²SCAN's. In, Ga and Zn count as bonded to O within 2.65, 2.35 and 2.5 Å, and to H within 2.45, 2.2 and 2.25. A bond to O is broken or made if it passes that by 0.15 Å on both sides. Coordinates are in Å from the O, the vacant site, the H or the middle of two H.", "film's_making": "The film is modelled by 8 cubic, periodic and stoichiometric cells of 168 atoms, with no surface and no hydrogen of their own. A learned potential cooled each from a melt, at 10 K/ps from 1,900 to 700 K, in a swollen box that it then released, which left it less dense, with wider voids. r²SCAN relaxed the cells to zero pressure, though a cube keeps a shear stress of about 1 GPa, and aged them: it put a vacancy (neutral, and +2) or a proton at each O, or a hydride beside each metal atom, relaxed, undid that and relaxed again, and kept any form that was over 0.04 eV lower with no O–O or metal–metal bond. A wider search can still find lower ones. A sputtered or ALD film isn't made so, and its structure may differ.", "known_errors": "At 34 sites r²SCAN's search was repeated with twice the effort and another seed. Of their 50 lowest barriers, 37 stayed within 0.05 eV. The rest moved by a median of 24%, and three several-fold, mostly as the defect began in another form. At the full cutoff and with opposite finite differences, 12 hops' r²SCAN prefactors moved by 0.08 of a decade (root mean square; 20%), but the harmonic approximation itself wasn't tested. Converged again in cells eight times as large, in r²SCAN at the lower cutoff, 61 barriers moved by 0.10 eV (root mean square; 12% of their mean), and most where the defect rearranges the film widely. Nine more had saddles whose filled level lay over r²SCAN's conduction edge or within 0.3 eV of it, and at least four of those ionised. Even with their electrons kept at the defect, the nine fell by 25% on average (17% in HSE06 at those structures), and two by over 75%. At the same structures, 31 r²SCAN barriers differed in VASP by 0.05 eV (root mean square; 6%). Against the RPA at the same structures, 36 barriers of defects with H were on average 12% lower in r²SCAN, and 7 to 8% in HSE06 and DD-PBE0, while HISS's scattered by 12%. For 24 of bare vacancies, the root mean square difference was 5% in HSE06 and DD-PBE0, 10% in r²SCAN and 14% in HISS. ", "lab_check": "We found no measured barrier or rate that is known to be this defect's, so these values are unchecked. Models of films' anneals and transistors' drift that were built on like calculations have missed their tests against measurements.", "cell": {"atoms": "In24 Ga24 Zn24 O96", "side_Å": 13.65, "film's_density_g/cm³": 4.75}, "site": "cell 3, site 92 (In3), an O that was chosen at random, apart from its cell's others, but its defect then led to a lower form of the cell, in which it needn't be a typical one", "charges": [{"charge": "+2", "start": {"vacant_O_site_in_the_perfect_film,_which_isn't_the_chosen_one": {"its_metals_(and_how_many_O_each_has)": "Ga at 1.84 Å (4 O), In at 2.13 Å (5 O), In at 2.32 Å (6 O)", "Bader_charge_e": -1.3, "electron's_potential_energy_over_the_mean_at_O_eV": 0.08}}, "search": "18 relaxations at neighbouring places, 37 NEBs and 38 saddles", "hops": [{"hop": "the vacancy moves", "saddles_on_the_way": 2, "at_the_highest": "a rearrangement on the way", "film's_change": {"furthest_move": "O by 2.41 Å", "move_over_0.5_Å": "16 O, 5 Zn and 4 In", "bonds_broken": "4 In–O, 1 Ga–O and 5 Zn–O", "bonds_made": "3 In–O and 4 Zn–O"}, "saddle": {"its_unstable_mode_moves_most": "O", "moving_O's_metals": "Zn at 1.92 Å (4 O), In at 2.10 Å (5 O), In at 2.14 Å (6 O)", "atoms_within_3.5_Å_of_the_moving_O_xyz": "O 0.00 0.00 0.00; Zn -0.98 1.10 -1.24; In 1.84 0.03 -1.02; In -1.64 -0.34 1.33; O -2.55 0.87 -0.18; O 0.86 1.75 -1.91; O -0.83 -2.32 1.40; O 1.65 -2.04 -1.11; In -0.17 -2.45 -1.94", "imaginary_wavenumber_cm⁻¹": 92}, "end": {"metals_about_the_emptied_site": "In3Zn"}, "end_over_the_start_eV": {"r²SCAN": -0.15, "HSE06": -0.29, "DD-PBE0": -0.31, "HISS": -0.4, "HSE06, relaxed": -0.27}, "barrier_eV": {"r²SCAN": 0.75, "HSE06": 0.76, "DD-PBE0": 0.71, "HISS": 0.68}, "barrier's_range_across_methods": {"eV": 0.08, "percent_of_their_mean": 11}, "zero-point_change_eV": 0.02, "rates": {"100 °C": {"prefactor_THz": 95.0, "log10_of_the_rate_per_second": {"r²SCAN": 3.8, "HSE06": 3.7, "DD-PBE0": 4.4, "HISS": 4.8}, "range_in_decades": 1.1}, "250 °C": {"prefactor_THz": 120.0, "log10_of_the_rate_per_second": {"r²SCAN": 6.8, "HSE06": 6.7, "DD-PBE0": 7.3, "HISS": 7.5}, "range_in_decades": 0.8}, "400 °C": {"prefactor_THz": 130.0, "log10_of_the_rate_per_second": {"r²SCAN": 8.5, "HSE06": 8.4, "DD-PBE0": 8.8, "HISS": 9.0}, "range_in_decades": 0.6}}, "notes": ["At the saddle, relaxing in HSE06 led to another structure, with a move of 0.5 Å, so that has no value."]}, {"hop": "the vacancy moves", "saddles_on_the_way": 2, "film's_change": {"furthest_move": "O by 2.08 Å", "move_over_0.5_Å": "10 O, 2 In, 5 Zn and 1 Ga", "bonds_broken": "2 In–O, 1 Ga–O and 5 Zn–O", "bonds_made": "2 In–O and 3 Zn–O"}, "saddle": {"its_unstable_mode_moves_most": "O", "moving_O's_metals": "Ga at 1.75 Å (4 O), In at 1.98 Å (5 O)", "atoms_within_3.5_Å_of_the_moving_O_xyz": "O 0.00 0.00 0.00; Ga 0.11 1.51 0.88; In -0.90 -0.62 -1.65; O -0.16 1.17 2.71; O -0.67 2.99 0.08; O 1.82 2.19 1.38; O -1.70 1.21 -2.56; O -1.03 -2.68 -1.78", "imaginary_wavenumber_cm⁻¹": 60}, "end": {"metals_about_the_emptied_site": "InGaZn"}, "end_over_the_start_eV": {"r²SCAN": 0.46, "HSE06": 0.36, "DD-PBE0": 0.42, "HISS": 0.41, "HSE06, relaxed": 0.37}, "barrier_eV": {"r²SCAN": 0.81, "HSE06": 0.61, "DD-PBE0": 0.6, "HISS": 0.54, "HSE06, relaxed": 0.61}, "barrier's_range_across_methods": {"eV": 0.27, "percent_of_their_mean": 43}, "zero-point_change_eV": 0.0, "rates": {"100 °C": {"prefactor_THz": 72.0, "log10_of_the_rate_per_second": {"r²SCAN": 3.0, "HSE06": 5.7, "DD-PBE0": 5.7, "HISS": 6.6, "HSE06, relaxed": 5.6}, "range_in_decades": 3.6}, "250 °C": {"prefactor_THz": 87.0, "log10_of_the_rate_per_second": {"r²SCAN": 6.2, "HSE06": 8.1, "DD-PBE0": 8.1, "HISS": 8.8, "HSE06, relaxed": 8.0}, "range_in_decades": 2.6}, "400 °C": {"prefactor_THz": 94.0, "log10_of_the_rate_per_second": {"r²SCAN": 7.9, "HSE06": 9.4, "DD-PBE0": 9.5, "HISS": 10.0, "HSE06, relaxed": 9.4}, "range_in_decades": 2.0}}}, {"hop": "the vacancy moves", "saddles_on_the_way": 2, "at_the_highest": "a rearrangement on the way", "film's_change": {"furthest_move": "O by 1.71 Å", "move_over_0.5_Å": "9 O, 3 In, 2 Zn and 1 Ga", "bonds_broken": "2 In–O and 4 Zn–O", "bonds_made": "2 In–O and 3 Zn–O"}, "saddle": {"its_unstable_mode_moves_most": "O", "moving_O's_metals": "Ga at 1.82 Å (4 O), In at 2.10 Å (5 O), Zn at 2.15 Å (4 O)", "atoms_within_3.5_Å_of_the_moving_O_xyz": "O 0.00 0.00 0.00; Ga -1.42 -0.64 -0.95; In 1.39 -0.90 1.30; Zn -1.07 1.80 0.49; Zn 2.19 0.55 -1.38; O -2.45 0.90 -0.62; O 0.49 2.80 0.57; O -0.21 -1.10 2.74; O 2.83 -0.83 -0.31; O -1.16 -0.84 -2.69; O -2.43 -1.90 0.09; In -2.07 -1.34 2.00; O 2.31 0.67 2.31", "imaginary_wavenumber_cm⁻¹": 88}, "end": {"metals_about_the_emptied_site": "In3"}, "end_over_the_start_eV": {"r²SCAN": 0.52, "HSE06": 0.48, "DD-PBE0": 0.47, "HISS": 0.43, "HSE06, relaxed": 0.49}, "barrier_eV": {"r²SCAN": 1.07, "HSE06": 1.01, "DD-PBE0": 1.0, "HISS": 0.96, "HSE06, relaxed": 1.02}, "barrier's_range_across_methods": {"eV": 0.11, "percent_of_their_mean": 11}, "zero-point_change_eV": 0.01, "other_saddles_that_slow_it": [{"over_r²SCAN's_highest_eV": {"r²SCAN": -0.2, "HSE06": -0.15, "DD-PBE0": -0.11, "HISS": -0.05}, "imaginary_wavenumber_cm⁻¹": 30, "zero-point_change_eV": -0.02, "prefactor_THz": {"100 °C": 13.0, "250 °C": 13.0, "400 °C": 13.0}}], "rates": {"100 °C": {"prefactor_THz": 14.0, "log10_of_the_rate_per_second": {"r²SCAN": -1.3, "HSE06": -0.5, "DD-PBE0": -0.4, "HISS": 0.1, "HSE06, relaxed": -0.6}, "range_in_decades": 1.4}, "250 °C": {"prefactor_THz": 17.0, "log10_of_the_rate_per_second": {"r²SCAN": 2.9, "HSE06": 3.5, "DD-PBE0": 3.5, "HISS": 3.8, "HSE06, relaxed": 3.4}, "range_in_decades": 0.9}, "400 °C": {"prefactor_THz": 18.0, "log10_of_the_rate_per_second": {"r²SCAN": 5.2, "HSE06": 5.6, "DD-PBE0": 5.7, "HISS": 5.9, "HSE06, relaxed": 5.6}, "range_in_decades": 0.6}}, "notes": ["Its rates count the other saddle given too, while the barrier and the prefactor beside them are those of r²SCAN's highest alone. A height over it is from single points at both saddles, as the search left them, with spin tested only at a narrow gap. Relaxed HSE06 takes HSE06's."]}]}, {"charge": "0", "start": {"vacant_O_site_in_the_perfect_film": {"its_metals_(and_how_many_O_each_has)": "In at 2.06 Å (5 O), In at 2.09 Å (5 O), In at 2.13 Å (6 O)", "Bader_charge_e": -1.26, "electron's_potential_energy_over_the_mean_at_O_eV": 0.38}, "trapped_electrons": {"in_a_bond_whose_level_is_mixed_with_r²SCAN's_highest_valence_state,_or_lies_under_it": "In with 4 O (and gains 0.67 e), In with 4 O (and gains 0.46 e)", "closest_of_those_metals": "In–In at 2.86 Å, against 3.78 in the perfect film"}}, "search": "11 relaxations at neighbouring places, 16 NEBs and 21 saddles", "ionising": "It can give electrons to the conduction band. In r²SCAN the lowest such way found has its top 0.51 eV over the start. That is only an upper bound, and has no rate, since the band lies well over its true edge at this k-point. That way is lower than any hop that was found at this charge, so in r²SCAN it would probably ionise first.", "hops": [{"hop": "the vacancy moves", "saddles_on_the_way": 2, "film's_change": {"furthest_move": "O by 2.30 Å", "move_over_0.5_Å": "5 O and 3 In", "bonds_broken": "4 In–O and 1 Zn–O", "bonds_made": "2 In–O and 1 Zn–O"}, "saddle": {"its_unstable_mode_moves_most": "O", "moving_O's_metals": "In at 2.03 Å (5 O), In at 2.11 Å (4 O), In at 2.13 Å (5 O)", "atoms_within_3.5_Å_of_the_moving_O_xyz": "O 0.00 0.00 0.00; In 0.39 -1.98 0.25; In 0.58 1.10 -1.70; In -1.64 1.18 0.69; O -1.16 2.17 -1.17; In 1.60 2.05 0.92; O 2.56 0.96 -1.02; O -1.68 -2.53 -0.04; O -1.63 -0.38 2.61; O -3.10 -0.22 -0.04; O 2.56 0.56 2.09; O 0.51 -2.40 2.31; O 2.24 -2.48 -0.52; Zn -2.69 -1.65 1.32", "imaginary_wavenumber_cm⁻¹": 68}, "end": {"trapped_electrons": {"of_the_highest_filled_level": "In with 4 O has 16% (and gains 0.56 e), In with 4 O has 15% (and gains 0.53 e)", "closest_of_those_metals": "In–In at 2.87 Å, against 3.15 in the perfect film"}, "metals_about_the_emptied_site": "In4"}, "end_over_the_start_eV": {"r²SCAN": 0.36, "HSE06": 0.25, "DD-PBE0": 0.2, "HISS": 0.15, "HSE06, relaxed": 0.23}, "barrier_eV": {"r²SCAN": 1.02, "HSE06": 1.09, "DD-PBE0": 1.27, "HISS": 1.33, "HSE06, relaxed": 1.12}, "barrier's_range_across_methods": {"eV": 0.31, "percent_of_their_mean": 27}, "zero-point_change_eV": -0.01, "rates": {"100 °C": {"prefactor_THz": 42.0, "log10_of_the_rate_per_second": {"HSE06": -1.1, "DD-PBE0": -3.5, "HISS": -4.3, "HSE06, relaxed": -1.5}, "range_in_decades": 3.2}, "250 °C": {"prefactor_THz": 44.0, "log10_of_the_rate_per_second": {"HSE06": 3.2, "DD-PBE0": 1.4, "HISS": 0.8, "HSE06, relaxed": 2.9}, "range_in_decades": 2.3}, "400 °C": {"prefactor_THz": 45.0, "log10_of_the_rate_per_second": {"HSE06": 5.5, "DD-PBE0": 4.2, "HISS": 3.7, "HSE06, relaxed": 5.3}, "range_in_decades": 1.8}}, "notes": ["At the saddle, in r²SCAN, the highest filled level lies over the conduction edge or within 0.3 eV of it, so in a larger cell the band may take its electrons."]}]}], "note_on_the_runs": "A run of rough relaxations has up to four, with the time of all and the steps of the longest.", "run_times": ["rough r²SCAN relaxations of a search, in our DFT code, 12 runs (167 atoms): 103 to 621 s each on 8 vCPUs (AMD EPYC).", "rough r²SCAN bands, with their saddles and descents, in our DFT code, 105 runs (167 atoms): 123 to 2,428 s each on 8 vCPUs (AMD EPYC, Intel Xeon).", "rough r²SCAN relaxations of a search, in our DFT code, 3 runs (167 atoms): 542 to 1,468 s each on 4 vCPUs (AMD EPYC, Intel Xeon).", "r²SCAN saddle search and single point, in our DFT code, 5 runs (167 atoms): 476 to 711 s each on 8 vCPUs (AMD EPYC, Intel Xeon).", "single points in HSE06, DD-PBE0, HISS, with the search for lower states, in our DFT code, 4 runs (167 atoms): 42 to 49 s each on one H100.", "HSE06 saddle search and single point, in our DFT code, 2 runs (167 atoms): 42 to 50 s each on one H100.", "r²SCAN relaxation and single point, in our DFT code, 4 runs (167 atoms): 277 to 463 s each on 8 vCPUs (AMD EPYC, Intel Xeon).", "HSE06 relaxation and single point, in our DFT code, 2 runs (167 atoms): 29 to 34 s each on one H100.", "the whole cell's rough r²SCAN force constants, by finite differences, in our DFT code, 4 runs (167 atoms): 191 to 231 s each on one H100.", "single points in HSE06, DD-PBE0, HISS, with the search for lower states, in our DFT code, 4 runs (167 atoms): 46 to 124 s each on one H200.", "HSE06 saddle search and single point, in our DFT code, 2 runs (167 atoms): 34 to 46 s each on one H200.", "HSE06 relaxation and single point, in our DFT code, 2 runs (167 atoms): 26 to 27 s each on one H200.", "the whole cell's rough r²SCAN force constants, by finite differences, in our DFT code, 3 runs (167 atoms): 186 to 201 s each on one H200.", "single points in r²SCAN, HSE06, DD-PBE0, HISS, with the search for lower states, in our DFT code, 2 runs (167 atoms): 51 to 61 s each on one H100."]}